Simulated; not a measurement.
{"formula": "Ba3CaGe2O6", "space_group": "P-3m1", "property": "phonon spectrum", "method": {"name": "harmonic phonons by finite displacements in r²SCAN", "program": "Our DFT code for the forces and phonopy 4.13 for the interpolation, with our own scripts for the force constants and sums", "known_error": "In our tests of r²SCAN, 11 of 136 crystals with a measured structure had an imaginary mode, and in 7 crystals whose lowest mode was at 20i to 73i cm⁻¹, VASP's lay within 9 cm⁻¹ of it."}, "notes": ["The force constants are from frozen waves at 4 distinct wavevectors, on a superlattice that is at least 11 Å across.", "The LO–TO splitting is from Born charges and ε∞ found by perturbation theory in our DFT code with r²SCAN.", "The zone's boundary is listed only where a wave doubles the cell.", "The dispersion's lines are in the reciprocal axes of the conventional cell, and run from Γ up to the wave that doubles the primitive cell. A point with * is interpolated, which is least sure for the lowest branches, and can make a real mode imaginary. At ζ = 0 the longitudinal modes have their shift for that direction.", "A negative frequency is an imaginary one.", "The remaining notes are on the crystal's structure and ground state.", "The gap in r²SCAN is typically 20 to 30% too narrow, by our tests."], "caution": "Some of these results are doubtful; see the notes after them.", "values": {"has_imaginary_modes": true, "most_imaginary_frequency_cm-1": -27, "most_imaginary_at": "A", "highest_frequency_cm-1": 718, "optical_frequencies_at_gamma_cm-1": [-14, 76, 76, 84, 92, 92, 104, 105, 105, 110, 128, 128, 153, 178, 178, 182, 182, 199, 274, 274, 293, 305, 305, 325, 325, 365, 435, 564, 564, 566, 566, 664, 717], "frequencies_at_zone_boundary_cm-1": {"A": [-27, 50, 50, 59, 59, 86, 87, 90, 90, 104, 104, 110, 124, 128, 128, 162, 163, 163, 192, 200, 200, 275, 275, 304, 305, 305, 322, 322, 431, 459, 563, 563, 568, 568, 701, 718], "L": [56, 68, 70, 76, 81, 84, 106, 107, 111, 115, 124, 134, 146, 147, 156, 159, 178, 190, 200, 208, 223, 263, 267, 290, 298, 323, 327, 336, 402, 422, 564, 566, 591, 644, 663, 691], "M": [59, 65, 68, 75, 79, 86, 92, 104, 105, 108, 111, 134, 142, 147, 153, 163, 180, 180, 181, 208, 258, 263, 263, 289, 295, 321, 333, 340, 395, 413, 564, 566, 579, 657, 676, 688]}, "dispersion_cm-1": {"(ζ, 0, 0)": {"ζ = 0": [-14, 0, 0, 0, 76, 78, 84, 92, 92, 104, 105, 110, 128, 128, 143, 153, 178, 178, 182, 199, 210, 274, 293, 294, 305, 325, 325, 328, 365, 435, 564, 564, 566, 647, 664, 717], "ζ = 1/4*": [40, 41, 70, 73, 77, 85, 88, 90, 102, 104, 108, 122, 135, 136, 143, 164, 174, 179, 187, 189, 233, 270, 281, 291, 300, 324, 327, 338, 377, 427, 564, 566, 572, 654, 665, 706], "ζ = 1/2": [59, 65, 68, 75, 79, 86, 92, 104, 105, 108, 111, 134, 142, 147, 153, 163, 180, 180, 181, 208, 258, 263, 263, 289, 295, 321, 333, 340, 395, 413, 564, 566, 579, 657, 676, 688]}, "(ζ, ζ, 0)": {"ζ = 0": [-14, 0, 0, 0, 76, 78, 84, 92, 92, 104, 105, 110, 128, 128, 143, 153, 178, 178, 182, 199, 210, 274, 293, 294, 305, 325, 325, 328, 365, 435, 564, 564, 566, 647, 664, 717], "ζ = 1/3*": [65, 65, 65, 86, 86, 88, 94, 94, 103, 121, 129, 129, 151, 154, 157, 157, 166, 166, 208, 208, 242, 264, 264, 284, 301, 329, 336, 336, 403, 403, 564, 564, 582, 669, 669, 683], "ζ = 1/2": [59, 65, 68, 75, 79, 86, 92, 104, 105, 108, 111, 134, 142, 147, 153, 163, 180, 180, 181, 208, 258, 263, 263, 289, 295, 321, 333, 340, 395, 413, 564, 566, 579, 657, 676, 688]}, "(0, 0, ζ)": {"ζ = 0": [-14, 0, 0, 0, 76, 76, 84, 92, 92, 104, 105, 105, 112, 128, 128, 178, 178, 182, 182, 183, 199, 274, 274, 305, 305, 308, 325, 325, 435, 453, 564, 564, 566, 566, 708, 717], "ζ = 1/4*": [-22, 30, 30, 56, 71, 71, 86, 91, 91, 104, 104, 108, 118, 128, 128, 167, 167, 174, 194, 194, 195, 275, 275, 305, 305, 306, 324, 324, 433, 456, 563, 563, 567, 567, 704, 718], "ζ = 1/2": [-27, 50, 50, 59, 59, 86, 87, 90, 90, 104, 104, 110, 124, 128, 128, 162, 163, 163, 192, 200, 200, 275, 275, 304, 305, 305, 322, 322, 431, 459, 563, 563, 568, 568, 701, 718]}}, "density_of_states": {"bin_width_cm-1": 40, "percent_of_modes": [1, 12, 17, 13, 11, 4, 6, 6, 8, 1, 4, 0, 0, 0, 9, 1, 4, 3], "percent_imaginary": "<0.1"}, "mean_frequency_cm-1": null, "zero_point_energy_meV_per_atom": null, "vibrational_entropy_J_per_K_mol_atoms": null, "isochoric_heat_capacity_J_per_K_mol_atoms": null}, "structure": {"cell": {"a": 5.935, "c": 6.988}, "sites": [["Ba", "1a", 0, 0, 0], ["Ba", "2d", "1/3", "2/3", 0.357], ["Ca", "1b", 0, 0, 0.5], ["Ge", "2d", "1/3", "2/3", 0.8306], ["O", "6i", 0.1782, 0.8218, 0.6976]], "relaxed_in": "r²SCAN", "starting_structure": "a guess, made by putting other elements into another crystal's structure, and relaxing or resizing it with learned potentials"}, "ground_state": {"method": "r²SCAN", "program": "our DFT code", "energy_above_hull_meV_per_atom": 0, "magnetic_order": "none"}, "notes_on_the_results": {"notes": ["There are imaginary modes at 2 of the 4 wavevectors that were calculated. The lowest calculated mode is 27i cm⁻¹ at A. It has 100% of its kinetic energy on O, and moves the atoms mostly perpendicular to c. O moves furthest. So the crystal would distort at 0 K, unless zero-point motion prevents it. Heat can make such a structure stable, which harmonic phonons can't show.", "The optical frequencies at Γ are without the shift of the longitudinal modes, which takes none above the highest.", "The sums over the modes don't count as values, since they need every mode to be real. With every imaginary mode taken as a real one of the same size, the sums over the zone give a mean frequency of 258 cm⁻¹, a zero-point energy of 48.0 meV per atom, and at 298 K an entropy of 28.3 and a heat capacity of 21.2 J/(K·mol of atoms). The lowest gap in the spectrum runs from 343 to 365 cm⁻¹."]}, "run_times": {"this_property": ["Our DFT code, r²SCAN single point (12 atoms, 144 k-points): 15 s on 4 vCPUs (AMD EPYC).", "Our DFT code, r²SCAN single point, 41 runs: from 8 s (12 atoms, 144 k-points) to 32 s (24 atoms, 72 k-points) on 16 vCPUs (AMD EPYC), summing to 13 min.", "Our DFT code, r²SCAN DFPT permittivity and Born charges with their ground state (12 atoms, 100 k-points, further k-points of its own for the field's response): 12 s on 16 vCPUs (AMD EPYC).", "phonopy, phonon spectrum and thermal properties from given force constants (12 atoms): 3 s on 4 vCPUs (AMD EPYC).", "phonopy, phonon density of states from given force constants (12 atoms): 3 s on 4 vCPUs (AMD EPYC).", "phonopy, phonon dispersion from given force constants (12 atoms): 2 s on 4 vCPUs (AMD EPYC).", "Together these used 3.6 vCPU-hours."]}}